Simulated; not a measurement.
{"property": "how strain changes a point defect's energies", "host": "wurtzite GaN", "formula": "GaN", "defect": "Zn on a site of Ga paired with an interstitial H", "symbol": "Zn_Ga–H_i", "method": "Plane-wave PAW DFT, in a supercell of 156 sites with one k-point away from Γ, Gaussian smearing of 0.01 eV and no symmetry, at 0 K and without vibrations, dispersion or spin–orbit coupling. Each charge starts from its own lowest site, structure and spin, which a search of many sites, rebonded shapes and random moves had found in r²SCAN and HSE06, without strain and with an older build. HSE06 relaxed the atoms to 0.005 eV/Å without strain, and to 0.01 at each strain of the series. DD-r²SCAN and r²SCAN each moved the atoms again, without strain. Each method has its own lattice and elastic constants, and its cutoff's middle is 510 eV in HSE06, 570 eV in DD-r²SCAN and 570 eV in r²SCAN. DD-r²SCAN is a dielectric-dependent global hybrid on r²SCAN, whose 18.4% of exact exchange is the inverse of r²SCAN's optical permittivity. G₀W₀ gives only the slope of the host's gap, on r²SCAN's orbitals and lattice and among 6×6×2 k-points, and warned that its gap or screening isn't converged. Each relaxed cell was searched for lower electronic states. A strained one starts from the unstrained structure and magnetic order, so another form may come lower under strain. Dipoles come from the stress less the perfect supercell's, averaged over the defect's own symmetry.", "known_error": "Against measurements, and as a share of their mean size, HSE06 missed the volumes of 12 dopants in Si, Ge, GaAs and diamond by 20% on average, the pressure shifts of 16 levels in Si, Ge, GaAs and InP by 19%, and the traceless dipoles of 6 defects in Si and diamond by 26%, with every clear sign right. Most of those levels' shifts are largely the band's own. No other host was checked, and so no oxide or nitride.", "definitions": "Strain and stress are positive in tension. The conventional cell's a lies along x and its b in the plane of x and y, and tensors are listed as xx, yy, zz, yz, xz and xy. The elastic dipole is minus the formation energy's slope in the strain, with the atoms' chemical potentials fixed. The relaxation volume is that energy's slope in the pressure, where 1 Å³ is 6.24 meV/GPa. It's the crystal's change of volume at a fixed number of sites. An atom's listed neighbours are only its nearest, and may leave out bonds that are over about a tenth longer. Under biaxial strain the crystal is a film on the named plane with a free face, and under uniaxial stress a bar along the named direction with free sides, both by linear elasticity. The values hold only for the printed form and its copies under the host's symmetry. Any form on an unlike site or along an unlike bond (basal instead of along c, or the reverse) wasn't strained, though it can lie close in energy and have slopes of the other sign.", "notes": [], "host_crystal": {"space_group": "P6_3mc", "a_b_c_Å": {"HSE06": [3.185, 3.185, 5.178], "DD-r²SCAN": [3.171, 3.171, 5.157], "r²SCAN": [3.184, 3.184, 5.184]}, "volume_per_atom_Å3": {"HSE06": 11.37, "DD-r²SCAN": 11.23, "r²SCAN": 11.38}, "bulk_modulus_GPa": {"HSE06": 199, "DD-r²SCAN": 209, "r²SCAN": 196}, "elastic_constants_in_HSE06_GPa": {"C11": 368, "C12": 134, "C13": 96, "C33": 402, "C44": 101, "C66": 117}, "band_gap_eV": {"HSE06": 3.22, "DD-r²SCAN": 3.81, "r²SCAN": 2.37}, "gap_under_pressure_meV_per_GPa": {"HSE06": 38.6, "DD-r²SCAN": 37.6, "r²SCAN": 35.7, "G₀W₀": 46.2}}, "states": [{"charge": 0, "net_spin_μB": 0, "structure_in_HSE06": {"point_group_within_0.1_Å": "3m", "in_words": "One Zn has 1 H at 1.84 Å and 3 N at 1.94 Å, and lies 0.63 Å from a site of Ga, which in the perfect crystal has 4 neighbours at a mean 1.95 Å. One H lies between the sites, with 1 N at 1.01 Å.", "nearest_atoms_Å": ["Zn 0.00 0.00 -0.92", "H 0.00 0.00 0.92", "N 0.00 0.00 1.93", "N 0.00 1.94 -0.98", "N 1.68 -0.97 -0.98", "N -1.68 -0.97 -0.98"]}, "Bader_charges_and_volumes_in_HSE06": "Zn +1.07 e and 10.3 Å³; H +0.29 e and 2.7 Å³; the perfect host's Ga +1.69 e and 9.1 Å³; the perfect host's N -1.69 e and 13.7 Å³", "elastic_dipole_eV": {"HSE06": [7.3, 7.3, 11.5, 0.0, 0.0, 0.0], "DD-r²SCAN": [7.5, 7.5, 11.5, 0.0, 0.0, 0.0], "r²SCAN": [7.0, 7.0, 11.0, 0.0, 0.0, 0.0]}, "relaxation_volume_Å3": {"HSE06": 7.0, "DD-r²SCAN": 6.8, "r²SCAN": 6.8}, "slopes_of_the_formation_energy": {"meV_per_%_of_biaxial_strain": {"(0 0 1)": {"HSE06": -91, "DD-r²SCAN": -94, "r²SCAN": -87}}, "meV_per_%_of_strain_under_uniaxial_stress": {"[1 0 0]": {"HSE06": -31, "DD-r²SCAN": -32, "r²SCAN": -29}}}}], "agreement_of_the_methods": "Each of the defect's volumes and slopes has 3 methods. Of the 3 that aren't close to zero, they agree on every sign, and their range is a median 7% of the largest size.", "series_in_HSE06": {"hydrostatic_pressure": {"volume_change_%": [-1.5, 0.0, 1.5], "pressure_GPa": [3.09, 0.0, -2.88], "band_gap_eV": [3.341, 3.225, 3.11], "charge_0": {"change_in_formation_energy_meV": [132, 0, -130], "mean_distance_from_Zn_to_its_1_nearest_H_Å": [1.817, 1.838, 1.86], "mean_distance_from_H_to_its_1_nearest_N_Å": [1.005, 1.006, 1.008]}}, "biaxial_strain_on_(0 0 1)": {"strain_%": [-2.0, -1.0, 0.0, 1.0, 2.0], "stress_GPa": [-9.77, -4.71, 0.0, 4.37, 8.4], "volume_change_per_unit_strain": 1.52, "band_gap_eV": [3.321, 3.282, 3.225, 3.094, 2.944], "charge_0": {"change_in_formation_energy_meV": [186, 92, 0, -90, -179], "mean_distance_from_Zn_to_its_1_nearest_H_Å": [1.831, 1.835, 1.838, 1.842, 1.845], "mean_distance_from_H_to_its_1_nearest_N_Å": [1.005, 1.006, 1.006, 1.007, 1.007]}}, "uniaxial_stress_along_[1 0 0]": {"strain_%": [-1.0, 0.0, 1.0], "stress_GPa": [-3.15, 0.0, 3.02], "volume_change_per_unit_strain": 0.52, "band_gap_eV": [3.206, 3.225, 3.166], "charge_0": {"change_in_formation_energy_meV": [30, 0, -32], "mean_distance_from_Zn_to_its_1_nearest_H_Å": [1.837, 1.838, 1.84], "mean_distance_from_H_to_its_1_nearest_N_Å": [1.006, 1.006, 1.007]}}}, "run_times": ["HSE06 relaxation and search for lower states of the perfect supercell, in the DFT code (156 atoms): 30 s on one H200.", "HSE06 relaxation and search for lower states, in the DFT code (157 atoms): 30 s on one H100.", "HSE06 relaxations and searches for lower states under strain of the perfect supercell, in the DFT code, 3 runs (156 atoms): 46 to 88 s each on one H200.", "HSE06 relaxations and searches for lower states under strain, in the DFT code (157 atoms): 179 s on one H100.", "DD-r²SCAN relaxation and search for lower states of the perfect supercell, in the DFT code (156 atoms): 40 s on one H200.", "DD-r²SCAN relaxation and search for lower states, in the DFT code (157 atoms): 38 s on one H100.", "r²SCAN relaxation and search for lower states of the perfect supercell, in the DFT code (156 atoms): 181 s on 8 vCPUs (AMD EPYC).", "r²SCAN relaxation and search for lower states, in the DFT code (157 atoms): 177 s on 8 vCPUs (AMD EPYC 9755)."]}